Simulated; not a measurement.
{"formula": "Gd3CBr5", "space_group": "P-1", "property": "effective masses", "method": {"name": "r²SCAN+rVV10 without spin–orbit coupling or phonons, as the bare bands' conductivity masses, averaged over each edge's carriers at 300 K", "program": "The DFT code and BoltzTraP2 26.3.1"}, "notes": ["A carrier's mass is the harmonic mean over directions.", "The distance to the next band is the least at one k-point, among the states within 0.1 eV of the edge.", "Spin–orbit coupling on its heavy atoms can change the masses markedly.", "The moments are held in their order, which a real crystal may have lost at 300 K. Another order, even of nearly the same energy, can halve or double a heavy mass.", "Coordinates of k are in the reciprocal axes of the conventional cell.", "The remaining notes are on the crystal's structure and ground state.", "r²SCAN+rVV10 can choose the wrong magnetic order, or give one to a crystal that really has none."], "caution": "Some of these results are doubtful; see the notes after them.", "structure": {"cell": {"a": 7.301, "b": 8.792, "c": 8.853, "alpha": 108.08, "beta": 97.12, "gamma": 105.46}, "sites": [["Gd", "2i", 0.0241, 0.2172, 0.4191], ["Gd", "2i", 0.1107, 0.5443, 0.2673], ["Gd", "2i", 0.3972, 0.6535, 0.6997], ["C", "2i", 0.0968, 0.5343, 0.5469], ["Br", "2i", 0.094, 0.876, 0.3162], ["Br", "2i", 0.1746, 0.2261, 0.1358], ["Br", "2i", 0.2613, 0.5852, 0.9684], ["Br", "2i", 0.358, 0.9749, 0.7819], ["Br", "2i", 0.4541, 0.3129, 0.5906]], "relaxed_in": "r²SCAN+rVV10", "starting_structure": "a guess, made by putting other elements into another crystal's structure, and relaxing or resizing it with learned potentials"}, "values": {"electron_mass_mₑ": 4.4, "electron_masses_by_direction_mₑ": {"at 13° from the normal to the bc plane": 2.1, "at 2° from b": 5.6, "at 2° from the normal to the ab plane": 45}, "electron_density_of_states_mass_mₑ": 5.4, "effective_density_of_conduction_states_at_300_K_per_cm3": 3.1e+20, "conduction_bottom_at": "zone-boundary point k = (0.5, 0, 0)", "distance_to_the_next_conduction_band_of_its_spin_eV": 0.18, "hole_mass_mₑ": 1.7, "hole_masses_by_direction_mₑ": {"at 12° from b": 0.69, "at 21° from the normal to the ab plane": 3.7, "at 5° from the normal to the bc plane": 12}, "hole_density_of_states_mass_mₑ": 2.8, "effective_density_of_valence_states_at_300_K_per_cm3": 1.2e+20, "valence_top_at": "zone-boundary point k = (0.5, −0.5, 0)", "distance_to_the_next_valence_band_of_its_spin_eV": 1.26}, "ground_state": {"method": "r²SCAN+rVV10", "program": "dft", "energy_above_hull_meV_per_atom": 0, "magnetic_order": "antiferromagnetic"}, "notes_on_the_results": {"notes": ["HSE06 puts the conduction bottom at zone-boundary point k = (0.5, 0, −0.5), so the electrons' masses may differ from these.", "The gap of these bands, 0.57 eV, is well under HSE06's, 1.01, so their edges may be other states than the real ones, or have other shapes.", "The remaining notes are on the crystal's structure and ground state.", "Learned potentials relaxed some other structures of this formula and put them higher, and DFT didn't calculate them, so one may still be lower.", "At its size, the gap in r²SCAN+rVV10 is typically 20 to 40% too narrow, by our tests, and can be under half the real one."], "on_the_method": {"known_error": "We have no test on magnets or on bands as narrow as its electrons', whose masses depend strongly on the functional, and whose real carriers often hop as small polarons."}}, "run_times": {"this_property": ["r²SCAN+rVV10 single point with band energies, 5 runs (18 atoms, 96 k-points, spin-polarised): from 2.5 min (bands at 62 k-points) to 4.9 min (bands at 320 k-points) on 16 vCPUs (Intel Xeon), summing to 20 min.", "BoltzTraP2, band interpolation and Boltzmann transport (18 atoms, 26 bands, 581 irreducible k-points): 11 s on 4 vCPUs (AMD EPYC).", "Together these used 5.4 vCPU-hours."]}}